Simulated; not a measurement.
{"series": "Pairs of W on a site of Hf with a defect on a site of Zr in polar Hf0.5Zr0.5O2 with its cations ordered, at the charge 0", "what_changes": "the partner", "about": "These values are gathered from the members' own records, and the series may have further members that aren't given here. A pair of members is compared in the methods that have both. The methods disagree on it if two put it in opposite orders, each by more than any stated margin, and it's otherwise too close to tell if one is within that margin. Signs are counted likewise. A percentage is null where the mean size is within the margin. Agreement between methods doesn't show that they're right.", "quantities": [{"quantity": "the relaxation volume, in Å³", "methods_and_checks": ["Plane-wave PAW DFT, from supercells' stresses, with each method on its own lattice. Against measurements, and as a share of their mean size, HSE06 missed the volumes of 12 dopants in Si, Ge, GaAs and diamond by 20% on average, the pressure shifts of 16 levels in Si, Ge, GaAs and InP by 19%, and the traceless dipoles of 6 defects in Si and diamond by 26%, with every clear sign right. Most of those levels' shifts are largely the band's own. No other host was checked, and so no oxide or nitride."], "members": [{"member": "Al on a site of Zr", "HSE06": -8.3, "DD-r²SCAN": -8.5, "r²SCAN": -8.3}, {"member": "La on a site of Zr", "HSE06": 9.4, "DD-r²SCAN": 9.3, "r²SCAN": 9.6}, {"member": "Y on a site of Zr", "HSE06": 2.3, "DD-r²SCAN": 2.3, "r²SCAN": 2.6}], "agreement": {"margin": 0.7, "all methods": {"on_each_member's_sign": {"agree": 3, "disagree": 0}, "on_each_pair's_order": {"agree": 3, "disagree": 0}}, "DD-r²SCAN against HSE06": {"on_each_member's_sign": {"agree": 3, "disagree": 0}, "on_each_pair's_order": {"agree": 3, "disagree": 0}, "mean_difference": -0.1, "mean_absolute_difference_as_percent_of_the_mean_size": 1.5, "mean_absolute_difference_in_changes_between_members_as_percent_of_their_mean_size": 1.1}, "r²SCAN against HSE06": {"on_each_member's_sign": {"agree": 3, "disagree": 0}, "on_each_pair's_order": {"agree": 3, "disagree": 0}, "mean_difference": 0.167, "mean_absolute_difference_as_percent_of_the_mean_size": 2.5, "mean_absolute_difference_in_changes_between_members_as_percent_of_their_mean_size": 1.7}}}]}